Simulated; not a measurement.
{"material": "I4/mcm Pt₃Ge(101) on Pm-3m BaSnO₃(100)", "family": "metals on semiconductors and insulators", "design": {"substrate": "BaSnO3", "film": "Pt3Ge", "fit": 1}, "method": "One abrupt interface between two stoichiometric slabs in vacuum, at 0 K, with the film strained to the substrate. Indices are on the axes of each space group's standard setting. Each crystal was relaxed beforehand in r²SCAN+rVV10 in VASP. The learned potential PET-MAD ranked its faces and endings, and with D3 chose the arrangement, and but for magnetic metals and some other magnets set the film's thinning and inner displacements and each slab's far face, which DFT holds as they are. r²SCAN+rVV10 in our DFT code (PAW, 480 eV, dipole correction) relaxed up to 6 Å on each side of the interface, and the same atoms of each slab alone, for up to three pairs of endings. The values are those of the pair with the highest work of separation less the cost of its two cuts, which is the potential's less what the bare slabs gain in DFT. Band edges are those of the unstrained bulk crystals in HSE06, plus any spin–orbit shift from r²SCAN in VASP, lined up by the atoms' potentials in each slab's middle, and followed to the interface along any field there.", "check_against_measurements": {"summary": "The barriers were compared with published measurements on 249 pairs, whatever face was measured and with a pair's two barriers related by its measured gap, and were 0.45 eV off for electrons and 0.53 for holes (root mean square), with the largest misses on wide gaps. Their differences between two substrates under one metal beat predicting none, though for electrons only narrowly without the gaps of over 5 eV, but those between two metals on one substrate didn't: they were 0.44 eV off against 0.38, though 70% of those measured at 0.2 eV or more had the right sign. The works were compared with those of 62 pairs, mostly from liquid drops on ceramics or glass and then raised by 28% (the median by which the solid metals' calculated surface energies exceed their liquids' measured surface tensions), and were 0.76 J/m² too high on average, most of all on nitrides, SiC and diamond, and their differences were worse than predicting none (1.04 against 0.54 J/m²). The dipole is unchecked. Where two metals' barriers were calculated to differ by 0.65 eV or more, the measured difference was typically a third of that, so a ranking of metals is the calculation's, and may not hold in real contacts. The 25 electron barriers that were calculated at 0.6 eV or less, with 1.5 eV or more for holes, were 0.5 eV too low on average. About a fifth of the library was added after this comparison: most of its magnets, ordered alloys and semimetals, every crystal of over 24 atoms, and those with Pr, Nd or a noble gas. Eleven electron barriers with those metals, seven of them Cr's, were then 0.77 eV off, or 0.43 without Cr on BN, which was 2.2 eV too low. Three more were stopped unfinished.", "properties": {"electron barrier": {"bar": "missed, with an error in a change of substrate of 0.63 eV, against a bar of 0.40 and 1.31 for predicting no change", "least_change_taken_as_resolved": "0.65 eV"}, "hole barrier": {"bar": "missed, with an error in a change of substrate of 0.80 eV, against a bar of 0.40 and 1.71 for predicting no change", "least_change_taken_as_resolved": "0.8 eV"}}, "failed": {"a barrier's change between two metals on one substrate": "an error of 0.44 eV, against a bar of 0.40 and 0.38 for predicting no change", "work of separation": "an error in a change of 1.04 J/m², against a bar of 0.45 and 0.54 for predicting no change"}}, "known_limit": "Against measurements of liquid metals on crystals with a gap, this method's works of separation did worse than predicting no change. They are those of ideal, clean faces, and can be many times the measured ones, above all on diamond, SiC and nitrides.", "warnings": ["Nothing tests how far the two crystals would react in time, or whether this interface could be grown. Other faces, endings or oxygen contents can give very different values."], "caution": "Some of these results are doubtful; see the notes after them.", "substrate": {"formula": "BaSnO3", "space_group": "Pm-3m", "lattice_lengths_A": [4.123, 4.123, 4.123], "face": "(100)", "cells_in_the_ending": 1, "outer_planes_before_relaxing": "SnO₂, BaO at 2.1 Å", "on_the_relaxed_bare_face": "each element's outermost atom lies at a depth of 0.0 Å for O, 0.0 Å for Sn and 2.0 Å for Ba", "hse06_gap_eV": 2.58, "r2scan_rvv10_gap_without_spin_orbit_coupling_eV": 1.63, "spin_orbit_coupling_included": true, "bare_ionisation_energy_eV": 6.91, "bare_electron_affinity_eV": 4.33}, "film": {"formula": "Pt3Ge", "space_group": "I4/mcm", "lattice_lengths_A": [5.519, 5.519, 7.98], "face": "(101)", "cells_in_the_ending": 1, "outer_planes_before_relaxing": "Pt₂Ge, Pt at 0.5 Å, Pt₂Ge at 2.4 Å, Pt at 2.8 Å", "on_the_relaxed_bare_face": "each element's outermost atom lies at a depth of 0.0 Å for Ge and 0.1 Å for Pt", "note": "The lattice lengths are the unstrained crystal's, and the bare levels the strained film's.", "bare_work_function_eV": 5.29}, "fit": "3 cells of Pt₃Ge(101) on 5 of BaSnO₃(100), with [1-1-1] along [011], in 85.0 Å² and 197 atoms; the film is strained by +4.6% and +1.2% in the plane and −3.1% along its normal", "values": {"electron_barrier_eV": 0.14, "hole_barrier_eV": 2.45, "work_of_separation_J_per_m2": 1.75, "shortest_distance_across_A": 1.87, "interface_dipole_eV": 0.82}, "standard_errors": {"electron_barrier_eV": 0.2, "hole_barrier_eV": 0.2, "interface_dipole_eV": 0.2}, "definitions": {"electron_barrier_eV": "The substrate's conduction edge less the Fermi level.", "hole_barrier_eV": "The Fermi level less the substrate's valence edge.", "work_of_separation_J_per_m2": "The energy to part the interface into two relaxed slabs, with the film still strained.", "shortest_distance_across_A": "The shortest distance between an atom of the substrate and one of the film.", "interface_dipole_eV": "How far joining raises the film's levels against the substrate's, from where a common vacuum level puts them.", "standard_errors": "Rough allowances for tied endings, a field in a slab, charge in r²SCAN's bands or a semimetal's gap on the k-mesh. They aren't statistical, and leave out the method's own error."}, "search": ["the learned potential PET-MAD, with D3's dispersion, relaxed 32 placings of 2 pairs of endings, and has a work of separation of 1.78 J/m² for this one", "BaSnO₃ ends, before relaxing and in one cell of its face, in SnO₂, BaO at 2.1 Å", "Pt₃Ge ends, before relaxing and in one cell of its face, in Pt₂Ge, Pt at 0.5 Å, Pt₂Ge at 2.4 Å, Pt at 2.8 Å"], "other_endings": ["in the same DFT with BaSnO₃ ending in BaO, SnO₂ at 2.1 Å, which ranks 0.76 J/m² behind: electron barrier −0.03 eV, hole barrier 2.61 eV, dipole +2.97 eV and work of separation 1.00 J/m², with a bare ionisation energy of 4.93 eV for BaSnO₃ and Ge–O nearest across (its joined cell's furthest atom, of Pt, moved 1.82 Å; less sure, for a field in a slab, a negative barrier, a rearranged joined cell, the start of a reaction or of mixing and a slab that may have changed form)"], "bonding": "shortest distance across 1.87 Å (Ge–O, the film's atom first); contacts within 1.17 times their covalent radii and 0.7 Å of both atoms' shortest: Ge–O 2.4 per nm² at 1.87–1.90 Å, Pt–O 4.7 per nm² at 2.12–2.32 Å, Pt–Sn 5.9 per nm² at 2.55–2.79 Å", "structure": {"cell_A": [[4.123, 4.123, 0.0], [-12.37, 8.247, 0.0], [0.0, 0.0, 46.08]], "symbols": "Ba O Sn O O Ba O Sn O O Ba O Sn O O Ba O Sn O O Ba O Sn O O Ba O Sn O O Ba O Sn O O Ba O Sn O O Ba O Sn O O Ba O Sn O O Ba O Sn O O Ba O Sn O O Ba O Sn O O Ba O Sn O O Ba O Sn O O Ba O Sn O O Ba O Sn O O Ba O Sn O O Ba O Sn O O Ba O Sn O O Ba O Sn O O Ba O Sn O O Ba O Sn O O Ba O Sn O O Ba O Sn O O Pt Pt Ge Pt Pt Pt Ge Pt Pt Pt Ge Pt Pt Pt Ge Pt Pt Pt Ge Pt Pt Pt Ge Pt Pt Pt Ge Pt Pt Pt Ge Pt Pt Pt Ge Pt Pt Pt Ge Pt Pt Pt Ge Pt Pt Pt Ge Pt Pt Pt Ge Pt Pt Pt Ge Pt Pt Pt Ge Pt Pt Pt Ge Pt Pt Pt Ge Pt Pt Pt Ge Pt", "substrate_atoms": 125, "positions_from_the_learned_potential_A": [[-8.25, 8.25, 7.06], [-6.19, 10.31, 6.93], [-6.19, 10.31, 8.97], [-8.25, 10.31, 8.99], [-6.18, 8.24, 8.99], [-8.25, 8.24, 11.07], [-6.19, 10.31, 11.04], [-6.18, 10.31, 13.1], [-8.25, 10.31, 13.1], [-6.18, 8.25, 13.1], [-8.25, 8.25, 15.17], [-6.18, 10.31, 15.17], [-6.18, 10.31, 17.23], [-8.25, 10.31, 17.23], [-6.18, 8.25, 17.23], [-8.25, 8.25, 19.29], [-6.18, 10.31, 19.29], [-6.2, 10.31, 21.34], [-8.25, 10.3, 21.41], [-6.2, 8.23, 21.41], [-8.28, 8.19, 23.34], [-6.09, 10.42, 23.42], [-6.28, 10.08, 25.44], [-8.25, 10.2, 25.06], [-6.21, 8.13, 25.04], [-4.12, 4.12, 7.06], [-2.06, 6.18, 6.93], [-2.06, 6.18, 8.97], [-4.12, 6.18, 8.99], [-2.06, 4.12, 8.99], [-4.13, 4.12, 11.07], [-2.06, 6.19, 11.04], [-2.06, 6.18, 13.1], [-4.12, 6.18, 13.1], [-2.06, 4.12, 13.1], [-4.12, 4.12, 15.17], [-2.06, 6.18, 15.17], [-2.06, 6.18, 17.23], [-4.12, 6.18, 17.23], [-2.06, 4.12, 17.23], [-4.12, 4.12, 19.29], [-2.06, 6.18, 19.29], [-2.04, 6.2, 21.34], [-4.12, 6.18, 21.4], [-2.04, 4.14, 21.44], [-4.13, 4.15, 23.33], [-1.92, 6.4, 23.44], [-2.17, 6.18, 25.42], [-4.15, 6.33, 25.17], [-2.16, 4.17, 25.04], [-4.12, 8.25, 7.06], [-6.19, 6.18, 6.93], [-6.19, 6.18, 8.97], [-8.25, 6.18, 8.99], [-2.06, 8.24, 8.99], [-4.13, 8.24, 11.07], [-6.19, 6.19, 11.04], [-6.18, 6.18, 13.1], [-8.25, 6.18, 13.1], [-2.06, 8.25, 13.1], [-4.12, 8.25, 15.17], [-6.18, 6.18, 15.17], [-6.18, 6.18, 17.23], [-8.25, 6.18, 17.23], [-2.06, 8.25, 17.23], [-4.12, 8.25, 19.29], [-6.18, 6.18, 19.29], [-6.2, 6.16, 21.32], [-8.26, 6.18, 21.29], [-2.06, 8.24, 21.24], [-4.17, 8.24, 23.3], [-6.3, 5.92, 23.39], [-6.14, 6.14, 25.41], [-8.31, 6.2, 25.44], [-5.81, 4.11, 25.82], [-8.25, 12.37, 7.06], [2.06, 2.06, 6.93], [-10.31, 10.31, 8.97], [0.0, 2.06, 8.99], [-10.31, 8.24, 8.99], [-8.25, 12.37, 11.07], [2.06, 2.06, 11.04], [2.06, 2.06, 13.1], [0.0, 2.06, 13.1], [-10.31, 8.25, 13.1], [0.0, 0.0, 15.17], [2.06, 2.06, 15.17], [2.06, 2.06, 17.23], [0.0, 2.06, 17.23], [-10.31, 8.25, 17.23], [0.0, 0.0, 19.29], [2.06, 2.06, 19.29], [2.05, 2.08, 21.35], [0.0, 2.1, 21.36], [-10.33, 8.26, 21.35], [-12.33, 8.26, 23.39], [1.91, 2.11, 23.5], [-10.17, 10.43, 25.53], [0.15, 2.53, 25.74], [-10.57, 8.28, 25.7], [0.0, 4.12, 7.06], [-2.06, 2.06, 6.93], [-2.06, 2.06, 8.97], [0.0, 6.18, 8.99], [2.06, 4.12, 8.99], [-0.0, 4.12, 11.07], [-2.06, 2.06, 11.04], [-2.06, 2.06, 13.1], [0.0, 6.18, 13.1], [2.06, 4.12, 13.1], [0.0, 4.12, 15.17], [-2.06, 2.06, 15.17], [-2.06, 2.06, 17.23], [0.0, 6.18, 17.23], [2.06, 4.12, 17.23], [0.0, 4.12, 19.29], [-2.06, 2.06, 19.29], [-2.04, 2.06, 21.36], [0.03, 6.18, 21.36], [2.09, 4.13, 21.36], [0.03, 4.17, 23.39], [-2.01, 1.94, 23.49], [-1.95, 2.23, 25.53], [0.07, 5.83, 25.72], [2.54, 4.3, 25.67], [-6.44, 5.57, 39.03], [-3.77, 7.23, 38.82], [-8.8, 6.1, 39.15], [-6.37, 8.36, 38.64], [-9.91, 6.67, 37.01], [-7.08, 6.4, 36.57], [-7.85, 9.35, 36.9], [-4.82, 8.24, 36.36], [-8.54, 7.97, 34.87], [-6.32, 9.71, 34.55], [-5.57, 6.66, 34.59], [-7.66, 5.19, 34.12], [-6.74, 7.66, 32.7], [-3.99, 7.24, 32.3], [-8.85, 6.3, 32.29], [-5.93, 4.98, 31.97], [-5.43, 8.82, 30.52], [-7.35, 6.59, 30.13], [-7.92, 9.15, 29.94], [-4.57, 5.98, 29.77], [-3.53, 8.32, 28.49], [-6.37, 9.92, 28.05], [-5.8, 7.48, 28.23], [-7.86, 6.59, 27.47], [-7.81, 11.07, 39.03], [-9.26, 8.6, 38.82], [2.2, 3.35, 39.15], [0.5, 1.49, 38.64], [1.08, 3.92, 37.01], [-8.46, 11.89, 36.57], [-0.98, 2.48, 36.9], [-10.32, 9.62, 36.36], [2.46, 5.22, 34.87], [0.56, 2.84, 34.55], [-11.07, 8.04, 34.59], [-9.04, 10.69, 34.12], [0.14, 0.79, 32.7], [-9.51, 8.68, 32.36], [2.13, 3.52, 32.29], [-7.25, 10.4, 31.98], [1.41, 1.97, 30.48], [3.72, 3.73, 30.24], [-1.03, 2.02, 29.95], [-9.94, 7.73, 29.84], [-9.51, 10.03, 28.16], [0.35, 2.96, 27.9], [-11.06, 8.19, 27.5], [3.07, 4.41, 27.78], [-0.94, 4.2, 39.03], [-2.39, 1.73, 38.82], [-3.3, 4.73, 39.15], [-0.87, 6.99, 38.64], [-4.41, 5.3, 37.01], [-1.58, 5.02, 36.57], [-2.36, 7.98, 36.9], [-3.44, 2.75, 36.36], [-3.04, 6.59, 34.87], [-4.94, 4.21, 34.55], [-0.08, 5.29, 34.59], [-2.16, 3.82, 34.12], [-1.24, 6.29, 32.7], [-2.63, 1.78, 32.32], [-3.46, 4.78, 32.32], [-0.38, 3.45, 32.01], [-4.09, 3.21, 30.41], [-1.87, 4.91, 30.37], [-2.41, 7.33, 30.32], [0.93, 4.78, 29.83], [-2.4, 3.0, 28.13], [-5.0, 3.9, 27.95], [-0.13, 5.47, 27.57], [-2.52, 5.71, 27.91]], "relaxed_positions_A": [[-8.25, 8.25, 7.06], [-6.19, 10.31, 6.93], [-6.19, 10.31, 8.97], [-8.25, 10.31, 8.99], [-6.18, 8.24, 8.99], [-8.25, 8.24, 11.07], [-6.19, 10.31, 11.04], [-6.18, 10.31, 13.1], [-8.25, 10.31, 13.1], [-6.18, 8.25, 13.1], [-8.25, 8.25, 15.17], [-6.18, 10.31, 15.17], [-6.18, 10.31, 17.23], [-8.25, 10.31, 17.23], [-6.18, 8.25, 17.23], [-8.25, 8.25, 19.29], [-6.18, 10.31, 19.29], [-6.2, 10.31, 21.35], [-8.26, 10.3, 21.39], [-6.2, 8.23, 21.4], [-8.29, 8.19, 23.35], [-6.09, 10.43, 23.41], [-6.29, 10.08, 25.46], [-8.26, 10.21, 25.03], [-6.21, 8.13, 25.0], [-4.12, 4.12, 7.06], [-2.06, 6.18, 6.93], [-2.06, 6.18, 8.97], [-4.12, 6.18, 8.99], [-2.06, 4.12, 8.99], [-4.13, 4.12, 11.07], [-2.06, 6.19, 11.04], [-2.06, 6.18, 13.1], [-4.12, 6.18, 13.1], [-2.06, 4.12, 13.1], [-4.12, 4.12, 15.17], [-2.06, 6.18, 15.17], [-2.06, 6.18, 17.23], [-4.12, 6.18, 17.23], [-2.06, 4.12, 17.23], [-4.12, 4.12, 19.29], [-2.06, 6.18, 19.29], [-2.04, 6.2, 21.34], [-4.12, 6.18, 21.38], [-2.05, 4.14, 21.41], [-4.13, 4.14, 23.34], [-1.92, 6.4, 23.41], [-2.17, 6.17, 25.43], [-4.15, 6.32, 25.1], [-2.15, 4.17, 24.98], [-4.12, 8.25, 7.06], [-6.19, 6.18, 6.93], [-6.19, 6.18, 8.97], [-8.25, 6.18, 8.99], [-2.06, 8.24, 8.99], [-4.13, 8.24, 11.07], [-6.19, 6.19, 11.04], [-6.18, 6.18, 13.1], [-8.25, 6.18, 13.1], [-2.06, 8.25, 13.1], [-4.12, 8.25, 15.17], [-6.18, 6.18, 15.17], [-6.18, 6.18, 17.23], [-8.25, 6.18, 17.23], [-2.06, 8.25, 17.23], [-4.12, 8.25, 19.29], [-6.18, 6.18, 19.29], [-6.2, 6.16, 21.33], [-8.26, 6.18, 21.26], [-2.06, 8.24, 21.21], [-4.16, 8.25, 23.31], [-6.3, 5.93, 23.37], [-6.13, 6.15, 25.41], [-8.32, 6.23, 25.41], [-5.82, 4.11, 25.76], [-8.25, 12.37, 7.06], [2.06, 2.06, 6.93], [-10.31, 10.31, 8.97], [0.0, 2.06, 8.99], [-10.31, 8.24, 8.99], [-8.25, 12.37, 11.07], [2.06, 2.06, 11.04], [2.06, 2.06, 13.1], [0.0, 2.06, 13.1], [-10.31, 8.25, 13.1], [0.0, 0.0, 15.17], [2.06, 2.06, 15.17], [2.06, 2.06, 17.23], [0.0, 2.06, 17.23], [-10.31, 8.25, 17.23], [0.0, 0.0, 19.29], [2.06, 2.06, 19.29], [2.05, 2.08, 21.37], [0.0, 2.1, 21.33], [-10.33, 8.26, 21.33], [-12.33, 8.26, 23.41], [1.91, 2.1, 23.47], [-10.17, 10.42, 25.55], [0.15, 2.53, 25.7], [-10.59, 8.29, 25.72], [0.0, 4.12, 7.06], [-2.06, 2.06, 6.93], [-2.06, 2.06, 8.97], [0.0, 6.18, 8.99], [2.06, 4.12, 8.99], [-0.0, 4.12, 11.07], [-2.06, 2.06, 11.04], [-2.06, 2.06, 13.1], [0.0, 6.18, 13.1], [2.06, 4.12, 13.1], [0.0, 4.12, 15.17], [-2.06, 2.06, 15.17], [-2.06, 2.06, 17.23], [0.0, 6.18, 17.23], [2.06, 4.12, 17.23], [0.0, 4.12, 19.29], [-2.06, 2.06, 19.29], [-2.04, 2.06, 21.37], [0.03, 6.18, 21.34], [2.1, 4.13, 21.34], [0.04, 4.17, 23.41], [-2.01, 1.94, 23.47], [-1.96, 2.24, 25.54], [0.08, 5.8, 25.71], [2.54, 4.29, 25.63], [-6.45, 5.56, 39.04], [-3.78, 7.22, 38.83], [-8.82, 6.09, 39.16], [-6.39, 8.35, 38.65], [-9.93, 6.67, 37.02], [-7.1, 6.39, 36.58], [-7.87, 9.35, 36.91], [-4.83, 8.24, 36.37], [-8.55, 7.96, 34.88], [-6.33, 9.7, 34.56], [-5.59, 6.66, 34.6], [-7.68, 5.18, 34.13], [-6.75, 7.66, 32.71], [-4.02, 7.22, 32.34], [-8.86, 6.28, 32.31], [-5.94, 4.99, 32.0], [-5.46, 8.81, 30.51], [-7.35, 6.53, 30.1], [-7.96, 9.11, 30.06], [-4.57, 5.96, 29.79], [-3.52, 8.29, 28.53], [-6.35, 9.91, 28.07], [-5.81, 7.45, 28.23], [-7.86, 6.52, 27.46], [-7.83, 11.06, 39.04], [-9.28, 8.6, 38.83], [2.18, 3.35, 39.16], [0.48, 1.48, 38.65], [1.07, 3.92, 37.02], [-8.47, 11.89, 36.58], [-1.0, 2.47, 36.91], [-10.33, 9.61, 36.37], [2.44, 5.21, 34.88], [0.54, 2.83, 34.56], [-11.09, 8.03, 34.6], [-9.05, 10.68, 34.13], [0.12, 0.78, 32.71], [-9.48, 8.71, 32.33], [2.15, 3.48, 32.28], [-7.24, 10.47, 31.99], [1.37, 1.96, 30.47], [3.7, 3.76, 30.21], [-1.09, 2.09, 30.05], [-9.97, 7.69, 29.86], [-9.46, 10.01, 28.22], [0.36, 2.88, 27.9], [-11.07, 8.2, 27.53], [3.03, 4.38, 27.75], [-0.96, 4.19, 39.04], [-2.41, 1.72, 38.83], [-3.32, 4.72, 39.16], [-0.89, 6.98, 38.65], [-4.43, 5.29, 37.02], [-1.6, 5.02, 36.58], [-2.37, 7.97, 36.91], [-3.46, 2.74, 36.37], [-3.06, 6.59, 34.88], [-4.96, 4.21, 34.56], [-0.09, 5.28, 34.6], [-2.18, 3.81, 34.13], [-1.25, 6.28, 32.71], [-2.61, 1.78, 32.28], [-3.48, 4.71, 32.32], [-0.34, 3.53, 32.07], [-4.13, 3.18, 30.37], [-1.88, 4.86, 30.38], [-2.44, 7.31, 30.39], [0.94, 4.74, 29.82], [-2.39, 2.98, 28.12], [-4.99, 3.91, 27.91], [-0.11, 5.43, 27.56], [-2.5, 5.71, 27.92]], "largest_force_eV_per_A": 0.018}, "notes_on_the_results": {"warnings": ["The Fermi level has reached r²SCAN's own conduction band, whose carriers hold it back, so the barriers are less sure. The edges are read just behind the relaxed atoms.", "In the joined cell, through much of the slab of Pt₃Ge, some distances between neighbours have changed by about 0.3 Å beyond any strain, so it may no longer have the structure that is named."]}, "run_times": ["structure search with the learned potential PET-MAD and D3 (197 atoms): 460 s on 16 vCPUs (Intel Xeon).", "r²SCAN+rVV10 potentials and edges of a bulk crystal in our DFT code (5 atoms): 8 s on 16 vCPUs (AMD EPYC).", "HSE06 band edges of a bulk crystal in our DFT code (5 atoms): 6 s on 16 vCPUs (AMD EPYC).", "r²SCAN+rVV10 relaxation of a slab in our DFT code, 6 runs (72 to 197 atoms): 96 to 3,983 s each on 16 vCPUs (AMD EPYC, Intel Xeon).", "r²SCAN+rVV10 single point of a slab in our DFT code, 5 runs (72 to 197 atoms): 57 to 718 s each on 16 vCPUs (AMD EPYC)."]}